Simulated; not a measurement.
{"formula": "Mg2PtCu3", "space_group": "R-3m", "property": "plasma frequency and Fermi velocity", "method": {"name": "r²SCAN", "program": "The DFT code and BoltzTraP2 26.3.1", "known_error": "In our tests on 28 metals, its plasma frequencies missed the measured ones by 13% in the median and were mostly too high, most of all in the magnets Fe and FeSn, at 1.7 and 2.6 times the measured."}, "notes": ["BoltzTraP2 interpolated the bands from 670 irreducible k-points. The sums over the Fermi surface are at 300 K, without spin–orbit coupling. The plasma frequency is Drude's, unscreened. All electrons are taken to have one mean free path λ, which isn't calculated. Correlations that make electrons heavier are left out."], "structure": {"cell": {"a": 4.854, "c": 12.926}, "sites": [["Mg", "6c", 0, 0, 0.3736], ["Pt", "3a", 0, 0, 0], ["Cu", "9d", 0.5, 0, 0.5]], "relaxed_in": "r²SCAN", "starting_structure": "a guess, made by putting other elements into another crystal's structure, and relaxing or resizing it with learned potentials"}, "values": {"plasma_frequency_eV": 5.07, "rms_fermi_velocity_1e5_m_per_s": 7.46, "resistivity_times_mean_free_path_1e-16_ohm_m2": 15.3, "lowest_plasma_frequency_eV": 3.56, "highest_plasma_frequency_eV": 5.68, "resistivity_times_mean_free_path_along_best_axis_1e-16_ohm_m2": 12.7, "resistivity_times_mean_free_path_along_worst_axis_1e-16_ohm_m2": 25.6}, "ground_state": {"method": "r²SCAN", "program": "dft", "energy_above_hull_meV_per_atom": 0, "magnetic_order": "none"}, "notes_on_the_results": {"notes": ["The plasma frequency is 5.68 eV in the ab plane and 3.56 along c, with a root mean square of 5.07. On their own k-mesh, these sums have 0.26 states per eV and atom at the Fermi level.", "The resistivity times λ is 12.7 × 10⁻¹⁶ Ω m² in the ab plane and 25.6 along c, with a harmonic mean of 15.3."]}, "run_times": {"this_property": ["r²SCAN single point with band energies, 4 runs (6 atoms, 8×8×8 k-mesh): from 12 s (bands at 111 k-points) to 22 s (bands at 320 k-points) on 4 vCPUs (AMD EPYC), summing to 68 s.", "r²SCAN single point with band energies (6 atoms, 8×8×8 k-mesh, bands at 670 k-points): 8 s on 16 vCPUs (AMD EPYC).", "BoltzTraP2, band interpolation and Boltzmann transport, 3 runs (6 atoms, 4 bands): from 10 s (111 irreducible k-points) to 11 s (264 irreducible k-points) on 4 vCPUs (Intel Xeon), summing to 31 s.", "Together these used 8.7 vCPU-minutes."]}}